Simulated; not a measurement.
{"formula": "LiRa4Bi3O12", "space_group": "Im-3m", "property": "effective masses", "method": {"name": "r²SCAN without spin–orbit coupling or phonons, as the bare bands' conductivity masses, averaged over each edge's carriers at 300 K", "program": "The DFT code and BoltzTraP2 26.3.1"}, "notes": ["The distance to the next band is the least at one k-point, among the states within 0.1 eV of the edge.", "The calculated cell is nearly 4 copies of a smaller one. That folds the bands, so the next band can be the same one, brought from another wavevector.", "The remaining notes are on the crystal's structure and ground state.", "Nearly all the compounds of Ra from which the hull is built are copies of like elements' compounds, so a missing competing phase is likelier than usual."], "caution": "Some of these results are doubtful; see the notes after them.", "structure": {"cell": {"a": 8.614}, "sites": [["Li", "2a", 0, 0, 0], ["Ra", "8c", 0.25, 0.25, 0.25], ["Bi", "6b", 0, 0.5, 0.5], ["O", "12d", 0.25, 0, 0.5], ["O", "12e", 0.2652, 0, 0]], "relaxed_in": "r²SCAN", "starting_structure": "a guess, made by putting other elements into another crystal's structure, with its cell estimated from like compounds, by learned potentials and a fit to DFT's volumes"}, "values": {"electron_mass_mₑ": 0.32, "electron_density_of_states_mass_mₑ": 0.3, "effective_density_of_conduction_states_at_300_K_per_cm3": 4.2e+18, "distance_to_the_next_conduction_band_eV": 3.47, "hole_mass_mₑ": 3.2, "hole_density_of_states_mass_mₑ": 9.4, "effective_density_of_valence_states_at_300_K_per_cm3": 7.2e+20, "distance_to_the_next_valence_band_eV": 0.0}, "ground_state": {"method": "r²SCAN", "program": "dft", "energy_above_hull_meV_per_atom": 0, "magnetic_order": "none"}, "notes_on_the_results": {"notes": ["Three bands meet at the valence top, to within 5 meV.", "The gap of these bands, 0.86 eV, is well under HSE06's with spin–orbit coupling, 1.81, so their edges may be other states than the real ones, or have other shapes.", "The remaining notes are on the crystal's structure and ground state.", "At its size, the gap in r²SCAN is typically 20 to 40% too narrow, by our tests, and can be under half the real one."], "on_the_method": {"known_error": "We have no test on bands as narrow as its holes', whose masses depend strongly on the functional, and whose real carriers often hop as small polarons."}}, "run_times": {"this_property": ["r²SCAN single point with band energies, 2 runs (20 atoms, 5×5×5 k-mesh): 22 s (bands at 11 k-points) and 31 s (bands at 16 k-points) on 4 vCPUs (Intel Xeon).", "r²SCAN single point with band energies, 4 runs (20 atoms, 5×5×5 k-mesh): from 30 s (bands at 88 k-points) to 69 s (bands at 320 k-points) on 16 vCPUs (Intel Xeon), summing to 3.5 min.", "BoltzTraP2, band interpolation and Boltzmann transport (20 atoms, 10 bands, 327 irreducible k-points): 10 s on 4 vCPUs (AMD EPYC).", "Together these used 60 vCPU-minutes."]}}